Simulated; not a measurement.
{"formula": "YNiCu4", "space_group": "P-6m2", "property": "orbital make-up of the electronic states", "method": {"name": "r²SCAN, with Löwdin's projections of the states", "program": "our DFT code", "known_error": "In our tests on 61 crystals, our DFT code and VASP agreed within 0.05 eV on a centre and 1 point on a share nine times in ten, but another choice of orbitals often changes a share by 10 to 60% of itself, and typically moves a centre by 0.1 eV, or by 0.3 for an early metal's d and 0.7 for a metal's p."}, "notes": ["Our DFT code projects the states on free atoms' orbitals, made orthogonal by Löwdin's method, and our own script averages over energy, so counts and shares are approximate.", "A shell's centre is the mean energy of the middle 80% of its filled states, over all its element's atoms, and its marks are the means around their 10% and 90% points. Its count includes its share of the bonds, so a formally empty shell has one too.", "Energies are from the Fermi level, and states are counted down to −12 eV, or −17 for Y 4d. A shell may have gaps between its marks, so its centre is a mean and needn't be a level. Weight in a distant band can pull a mark far out, and the centre too.", "Densities of states are of both spins, and are converged to about 5%, except beside narrow peaks and in dips. Those at the Fermi level are averaged over about 0.1 eV, so beside a steep edge they take in its tail.", "The rest of the states lies in shells that aren't named, such as most elements' outer s, or in no orbital, as between the atoms. Most metals' empty p shells aren't projected on, so their neighbours' counts and shares take in part of that weight.", "The d shell of Y is wide enough to take in part of the neighbours' states, so its weight in the filled states and at the Fermi level can be too high."], "values": {"filled_shells": {"Y 4d": {"electrons_per_atom": 2.3, "centre_eV": -2.82, "lower_mark_eV": -5.5, "upper_mark_eV": -0.3}, "Ni 3d": {"electrons_per_atom": 8.9, "centre_eV": -1.66, "lower_mark_eV": -3.6, "upper_mark_eV": -0.9}, "Cu 3d": {"electrons_per_atom": 9.7, "centre_eV": -3.26, "lower_mark_eV": -4.4, "upper_mark_eV": -2.0}}, "states_at_the_fermi_level_per_eV_per_atom": 0.53, "mean_states_per_eV_per_atom_in_ranges_from_the_fermi_level": {"−1.5 to 0 eV": 0.93, "−0.3 to 0 eV": 0.52, "0 to 0.3 eV": 0.44, "0 to 1.5 eV": 0.5}, "shares_at_the_fermi_level_percent": {"Y 4d": 28, "Cu 3d": 19, "Ni 3d": 14, "the rest": 39}, "states_at_the_fermi_level_per_eV_per_atom_of_its_element": {"Y 4d": 0.88, "Ni 3d": 0.45, "Cu 3d": 0.15}}, "structure": {"cell": {"a": 4.948, "c": 4.016}, "sites": [["Y", "1a", 0, 0, 0], ["Ni", "1c", "1/3", "2/3", 0], ["Cu", "1e", "2/3", "1/3", 0], ["Cu", "3k", 0.4991, 0.5009, 0.5]], "relaxed_in": "r²SCAN", "starting_structure": "a guess, made by putting other elements into another crystal's structure, and relaxing or resizing it with learned potentials"}, "ground_state": {"method": "r²SCAN", "program": "our DFT code", "energy_above_hull_meV_per_atom": 0, "magnetic_order": "none"}, "notes_on_the_results": {"notes": ["Within 1.5 eV of the Fermi level the density of states, per eV and atom and averaged over about 0.1 eV, is highest (1.90) at the lower end of that range. Within 1.5 eV of the Fermi level it is lowest (0.30) at the upper end of that range."]}, "run_times": {"this_property": ["Our DFT code, r²SCAN single point with density of states (6 atoms, 576 k-points, 3,600-point k-mesh for the density of states): 32 s on 4 vCPUs (AMD EPYC)."]}}